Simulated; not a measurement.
{"series": "Diffusion of Cu in place of Si, with one Si vacancy, along grain boundaries of CoSi2 (fluorite)", "what_changes": "the boundary", "about": "These values are gathered from the members' own records, and the series may have further members that aren't given here. A pair of members is compared in the methods that have both. The methods disagree on it if two put it in opposite orders, each by more than any stated margin, and it's otherwise too close to tell if one is within that margin. Signs are counted likewise. A percentage is null where the mean size is within the margin. Agreement between methods doesn't show that they're right.", "quantities": [{"quantity": "migration barrier in the easiest direction, in eV", "methods_and_checks": ["r²SCAN forms and saddles in the DFT code, from a learned potential's search, with the other methods as single points on those structures, scaled to their own lattices. They're at 0 K, with one defect in a small periodic cell. Each migration barrier counts from the lowest state in its own cell, so a boundary that binds the mover can have a higher one than the crystal and still carry more. A migration barrier leaves out the cost of forming the defect. Antisites weren't sought beside a guest, while one of the host's own defects stands for any small group that was found with that atom less or more. Too few measurements could be compared to pass or fail our migration barriers in conducting compounds. The mean error of r²SCAN was 1.56 eV for 3 loosely measured activation energies of guests in films of TiN (205% of their size, with all of ours too high). Such measurements disagree widely, and a film may have open gaps between its grains. "], "members": [{"member": "Σ3 (112)[1-10] symmetric tilt boundary", "r²SCAN": 1.67, "PBEsol": 1.77, "RPBE": 1.44}, {"member": "Σ11 (113)[1-10] symmetric tilt boundary", "note": "For Cu in place of Si, with one Si vacancy, at the boundary: its route along [1-10] passes a form with an atom on another element's site, and such routes weren't sought systematically. At the boundary a lone Si vacancy's lowest form has antisites in r²SCAN. Those weren't sought systematically beside the guest, so the pair may be only metastable, and its values don't compare with that vacancy's.", "r²SCAN": 2.08, "PBEsol": 1.9, "RPBE": 1.75}, {"member": "Σ5 (310)[001] symmetric tilt boundary", "note": "At the boundary a lone Si vacancy's lowest form has antisites in r²SCAN. Those weren't sought systematically beside the guest, so the pair may be only metastable, and its values don't compare with that vacancy's.", "r²SCAN": 2.27, "PBEsol": 2.13, "RPBE": 1.87}], "agreement": {"margin": 0.05, "all methods": {"on_each_member's_sign": {"agree": 3, "disagree": 0}, "on_each_pair's_order": {"agree": 3, "disagree": 0}}, "PBEsol against r²SCAN": {"on_each_member's_sign": {"agree": 3, "disagree": 0}, "on_each_pair's_order": {"agree": 3, "disagree": 0}, "mean_difference": -0.0733, "mean_absolute_difference_as_percent_of_the_mean_size": 7.0, "mean_absolute_difference_in_changes_between_members_as_percent_of_their_mean_size": 46.7}, "RPBE against r²SCAN": {"on_each_member's_sign": {"agree": 3, "disagree": 0}, "on_each_pair's_order": {"agree": 3, "disagree": 0}, "mean_difference": -0.32, "mean_absolute_difference_as_percent_of_the_mean_size": 15.9, "mean_absolute_difference_in_changes_between_members_as_percent_of_their_mean_size": 28.3}}}, {"quantity": "segregation energy of the lowest state, in eV (negative where it's bound)", "methods_and_checks": ["r²SCAN forms and saddles in the DFT code, from a learned potential's search, with the other methods as single points on those structures, scaled to their own lattices. They're at 0 K, with one defect in a small periodic cell. Each migration barrier counts from the lowest state in its own cell, so a boundary that binds the mover can have a higher one than the crystal and still carry more. A migration barrier leaves out the cost of forming the defect. Antisites weren't sought beside a guest, while one of the host's own defects stands for any small group that was found with that atom less or more. Too few measurements could be compared to pass or fail our migration barriers in conducting compounds. The mean error of r²SCAN was 1.56 eV for 3 loosely measured activation energies of guests in films of TiN (205% of their size, with all of ours too high). Such measurements disagree widely, and a film may have open gaps between its grains. "], "members": [{"member": "Σ3 (112)[1-10] symmetric tilt boundary", "note": "For Cu in place of Si, with one Si vacancy, in the perfect crystal: its route in any direction passes a form with an atom on another element's site, and such routes weren't sought systematically. For Cu in place of Si, with one Si vacancy, in the perfect crystal: the final single point at its highest point in any direction is magnetic, which lowers it by 0.06 eV in r²SCAN, and it wasn't relaxed in that state.", "r²SCAN": -1.95, "PBEsol": -2.0, "RPBE": -1.7}, {"member": "Σ11 (113)[1-10] symmetric tilt boundary", "note": "For Cu in place of Si, with one Si vacancy, at the boundary: its route along [1-10] passes a form with an atom on another element's site, and such routes weren't sought systematically. For Cu in place of Si, with one Si vacancy, in the perfect crystal: its route in any direction passes a form with an atom on another element's site, and such routes weren't sought systematically. For Cu in place of Si, with one Si vacancy, in the perfect crystal: the final single point at its highest point in any direction is magnetic, which lowers it by 0.06 eV in r²SCAN, and it wasn't relaxed in that state. At the boundary a lone Si vacancy's lowest form has antisites in r²SCAN. Those weren't sought systematically beside the guest, so the pair may be only metastable, and its values don't compare with that vacancy's.", "r²SCAN": -3.02, "PBEsol": -3.01, "RPBE": -2.63}, {"member": "Σ5 (310)[001] symmetric tilt boundary", "note": "For Cu in place of Si, with one Si vacancy, in the perfect crystal: its route in any direction passes a form with an atom on another element's site, and such routes weren't sought systematically. For Cu in place of Si, with one Si vacancy, in the perfect crystal: the final single point at its highest point in any direction is magnetic, which lowers it by 0.06 eV in r²SCAN, and it wasn't relaxed in that state. At the boundary a lone Si vacancy's lowest form has antisites in r²SCAN. Those weren't sought systematically beside the guest, so the pair may be only metastable, and its values don't compare with that vacancy's.", "r²SCAN": -2.8, "PBEsol": -2.57, "RPBE": -2.24}], "agreement": {"margin": 0.05, "all methods": {"on_each_member's_sign": {"agree": 3, "disagree": 0}, "on_each_pair's_order": {"agree": 3, "disagree": 0}}, "PBEsol against r²SCAN": {"on_each_member's_sign": {"agree": 3, "disagree": 0}, "on_each_pair's_order": {"agree": 3, "disagree": 0}, "mean_difference": 0.0633, "mean_absolute_difference_as_percent_of_the_mean_size": 3.7, "mean_absolute_difference_in_changes_between_members_as_percent_of_their_mean_size": 26.2}, "RPBE against r²SCAN": {"on_each_member's_sign": {"agree": 3, "disagree": 0}, "on_each_pair's_order": {"agree": 3, "disagree": 0}, "mean_difference": 0.4, "mean_absolute_difference_as_percent_of_the_mean_size": 15.4, "mean_absolute_difference_in_changes_between_members_as_percent_of_their_mean_size": 29.0}}}, {"quantity": "migration barrier in the easiest direction less the perfect crystal's, in eV", "methods_and_checks": ["r²SCAN forms and saddles in the DFT code, from a learned potential's search, with the other methods as single points on those structures, scaled to their own lattices. They're at 0 K, with one defect in a small periodic cell. Each migration barrier counts from the lowest state in its own cell, so a boundary that binds the mover can have a higher one than the crystal and still carry more. A migration barrier leaves out the cost of forming the defect. Antisites weren't sought beside a guest, while one of the host's own defects stands for any small group that was found with that atom less or more. Too few measurements could be compared to pass or fail our migration barriers in conducting compounds. The mean error of r²SCAN was 1.56 eV for 3 loosely measured activation energies of guests in films of TiN (205% of their size, with all of ours too high). Such measurements disagree widely, and a film may have open gaps between its grains. "], "members": [{"member": "Σ3 (112)[1-10] symmetric tilt boundary", "note": "For Cu in place of Si, with one Si vacancy, in the perfect crystal: its route in any direction passes a form with an atom on another element's site, and such routes weren't sought systematically. For Cu in place of Si, with one Si vacancy, in the perfect crystal: the final single point at its highest point in any direction is magnetic, which lowers it by 0.06 eV in r²SCAN, and it wasn't relaxed in that state.", "r²SCAN": 0.33, "PBEsol": 0.45, "RPBE": 0.28}, {"member": "Σ11 (113)[1-10] symmetric tilt boundary", "note": "For Cu in place of Si, with one Si vacancy, at the boundary: its route along [1-10] passes a form with an atom on another element's site, and such routes weren't sought systematically. For Cu in place of Si, with one Si vacancy, in the perfect crystal: its route in any direction passes a form with an atom on another element's site, and such routes weren't sought systematically. For Cu in place of Si, with one Si vacancy, in the perfect crystal: the final single point at its highest point in any direction is magnetic, which lowers it by 0.06 eV in r²SCAN, and it wasn't relaxed in that state. At the boundary a lone Si vacancy's lowest form has antisites in r²SCAN. Those weren't sought systematically beside the guest, so the pair may be only metastable, and its values don't compare with that vacancy's.", "r²SCAN": 0.74, "PBEsol": 0.58, "RPBE": 0.58}, {"member": "Σ5 (310)[001] symmetric tilt boundary", "note": "For Cu in place of Si, with one Si vacancy, in the perfect crystal: its route in any direction passes a form with an atom on another element's site, and such routes weren't sought systematically. For Cu in place of Si, with one Si vacancy, in the perfect crystal: the final single point at its highest point in any direction is magnetic, which lowers it by 0.06 eV in r²SCAN, and it wasn't relaxed in that state. At the boundary a lone Si vacancy's lowest form has antisites in r²SCAN. Those weren't sought systematically beside the guest, so the pair may be only metastable, and its values don't compare with that vacancy's.", "r²SCAN": 0.93, "PBEsol": 0.81, "RPBE": 0.7}], "agreement": {"margin": 0.05, "all methods": {"on_each_member's_sign": {"agree": 3, "disagree": 0}, "on_each_pair's_order": {"agree": 3, "disagree": 0}}, "PBEsol against r²SCAN": {"on_each_member's_sign": {"agree": 3, "disagree": 0}, "on_each_pair's_order": {"agree": 3, "disagree": 0}, "mean_difference": -0.0533, "mean_absolute_difference_as_percent_of_the_mean_size": 20.0, "mean_absolute_difference_in_changes_between_members_as_percent_of_their_mean_size": 46.7}, "RPBE against r²SCAN": {"on_each_member's_sign": {"agree": 3, "disagree": 0}, "on_each_pair's_order": {"agree": 3, "disagree": 0}, "mean_difference": -0.147, "mean_absolute_difference_as_percent_of_the_mean_size": 22.0, "mean_absolute_difference_in_changes_between_members_as_percent_of_their_mean_size": 30.0}}}, {"quantity": "activation energy of that mover's dilute flux in the easiest direction less the perfect crystal's, in eV (with the segregation energy counted)", "methods_and_checks": ["r²SCAN forms and saddles in the DFT code, from a learned potential's search, with the other methods as single points on those structures, scaled to their own lattices. They're at 0 K, with one defect in a small periodic cell. Each migration barrier counts from the lowest state in its own cell, so a boundary that binds the mover can have a higher one than the crystal and still carry more. A migration barrier leaves out the cost of forming the defect. Antisites weren't sought beside a guest, while one of the host's own defects stands for any small group that was found with that atom less or more. Too few measurements could be compared to pass or fail our migration barriers in conducting compounds. The mean error of r²SCAN was 1.56 eV for 3 loosely measured activation energies of guests in films of TiN (205% of their size, with all of ours too high). Such measurements disagree widely, and a film may have open gaps between its grains. "], "members": [{"member": "Σ3 (112)[1-10] symmetric tilt boundary", "note": "For Cu in place of Si, with one Si vacancy, in the perfect crystal: its route in any direction passes a form with an atom on another element's site, and such routes weren't sought systematically. For Cu in place of Si, with one Si vacancy, in the perfect crystal: the final single point at its highest point in any direction is magnetic, which lowers it by 0.06 eV in r²SCAN, and it wasn't relaxed in that state.", "r²SCAN": -1.61, "PBEsol": -1.55, "RPBE": -1.42}, {"member": "Σ11 (113)[1-10] symmetric tilt boundary", "note": "For Cu in place of Si, with one Si vacancy, at the boundary: its route along [1-10] passes a form with an atom on another element's site, and such routes weren't sought systematically. For Cu in place of Si, with one Si vacancy, in the perfect crystal: its route in any direction passes a form with an atom on another element's site, and such routes weren't sought systematically. For Cu in place of Si, with one Si vacancy, in the perfect crystal: the final single point at its highest point in any direction is magnetic, which lowers it by 0.06 eV in r²SCAN, and it wasn't relaxed in that state. At the boundary a lone Si vacancy's lowest form has antisites in r²SCAN. Those weren't sought systematically beside the guest, so the pair may be only metastable, and its values don't compare with that vacancy's.", "r²SCAN": -2.29, "PBEsol": -2.43, "RPBE": -2.05}, {"member": "Σ5 (310)[001] symmetric tilt boundary", "note": "For Cu in place of Si, with one Si vacancy, in the perfect crystal: its route in any direction passes a form with an atom on another element's site, and such routes weren't sought systematically. For Cu in place of Si, with one Si vacancy, in the perfect crystal: the final single point at its highest point in any direction is magnetic, which lowers it by 0.06 eV in r²SCAN, and it wasn't relaxed in that state. At the boundary a lone Si vacancy's lowest form has antisites in r²SCAN. Those weren't sought systematically beside the guest, so the pair may be only metastable, and its values don't compare with that vacancy's.", "r²SCAN": -1.86, "PBEsol": -1.76, "RPBE": -1.53}], "agreement": {"margin": 0.05, "all methods": {"on_each_member's_sign": {"agree": 3, "disagree": 0}, "on_each_pair's_order": {"agree": 3, "disagree": 0}}, "PBEsol against r²SCAN": {"on_each_member's_sign": {"agree": 3, "disagree": 0}, "on_each_pair's_order": {"agree": 3, "disagree": 0}, "mean_difference": 0.00667, "mean_absolute_difference_as_percent_of_the_mean_size": 5.2, "mean_absolute_difference_in_changes_between_members_as_percent_of_their_mean_size": 35.3}, "RPBE against r²SCAN": {"on_each_member's_sign": {"agree": 3, "disagree": 0}, "on_each_pair's_order": {"agree": 3, "disagree": 0}, "mean_difference": 0.253, "mean_absolute_difference_as_percent_of_the_mean_size": 13.2, "mean_absolute_difference_in_changes_between_members_as_percent_of_their_mean_size": 20.6}}}]}